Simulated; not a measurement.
{"formula": "Y3Pt4Sn4", "space_group": "Immm", "property": "orbital make-up of the electronic states", "method": {"name": "r²SCAN, with Löwdin's projections of the states", "program": "our DFT code", "known_error": "In our tests on 61 crystals, our DFT code and VASP agreed within 0.05 eV on a centre and 1 point on a share nine times in ten, but another choice of orbitals often changes a share by 10 to 60% of itself, and typically moves a centre by 0.1 eV, or by 0.3 for an early metal's d and 0.7 for a metal's p."}, "notes": ["Our DFT code projects the states on free atoms' orbitals, made orthogonal by Löwdin's method, and our own script averages over energy, so counts and shares are approximate.", "A shell's centre is the mean energy of the middle 80% of its filled states, over all its element's atoms, and its marks are the means around their 10% and 90% points. Its count includes its share of the bonds, so a formally empty shell has one too.", "Energies are from the Fermi level, and states are counted down to −12 eV, or −17 for Y 4d, Sn 5s and Sn 5p. A shell may have gaps between its marks, so its centre is a mean and needn't be a level. Weight in a distant band can pull a mark far out, and the centre too.", "Densities of states are of both spins, and are converged to about 5%, except beside narrow peaks and in dips. Those at the Fermi level are averaged over about 0.1 eV, so beside a steep edge they take in its tail.", "The rest of the states lies in shells that aren't named, such as most elements' outer s, or in no orbital, as between the atoms. Most metals' empty p shells aren't projected on, so their neighbours' counts and shares take in part of that weight.", "The d shell of Y is wide enough to take in part of the neighbours' states, so its weight in the filled states and at the Fermi level can be too high.", "These states are calculated without spin–orbit coupling, which would split Pt 5d and Sn 5p."], "caution": "The crystal's structure or ground state is in some doubt; see the notes after the results.", "structure": {"cell": {"a": 3.775, "b": 4.708, "c": 27.228}, "sites": [["Y", "2a", 0, 0, 0], ["Y", "4j", 0.5, 0, 0.353], ["Pt", "4i", 0, 0, 0.2647], ["Pt", "4j", 0.5, 0, 0.0942], ["Sn", "4i", 0, 0, 0.4482], ["Sn", "4j", 0.5, 0, 0.191]], "relaxed_in": "r²SCAN", "starting_structure": "a guess, made by putting other elements into a known structure and scaling its cell"}, "values": {"filled_shells": {"Y 4d": {"electrons_per_atom": 2.0, "centre_eV": -2.72, "lower_mark_eV": -7.0, "upper_mark_eV": -0.4}, "Pt 5d": {"electrons_per_atom": 9.1, "centre_eV": -3.43, "lower_mark_eV": -5.0, "upper_mark_eV": -1.8}, "Sn 5s": {"electrons_per_atom": 1.3, "centre_eV": -8.27, "lower_mark_eV": -9.9, "upper_mark_eV": -3.1}, "Sn 5p": {"electrons_per_atom": 2.9, "centre_eV": -3.41, "lower_mark_eV": -6.1, "upper_mark_eV": -0.7}}, "states_at_the_fermi_level_per_eV_per_atom": 0.4, "mean_states_per_eV_per_atom_in_ranges_from_the_fermi_level": {"−1.5 to 0 eV": 0.48, "−0.3 to 0 eV": 0.38, "0 to 0.3 eV": 0.42, "0 to 1.5 eV": 0.44}, "shares_at_the_fermi_level_percent": {"Y 4d": 37, "Sn 5p": 27, "Pt 5d": 23, "Sn 5s": 2, "the rest": 10}, "states_at_the_fermi_level_per_eV_per_atom_of_its_element": {"Y 4d": 0.54, "Pt 5d": 0.26, "Sn 5s": 0.026, "Sn 5p": 0.3}}, "ground_state": {"method": "r²SCAN", "program": "our DFT code", "energy_above_hull_meV_per_atom": 175, "magnetic_order": "none"}, "notes_on_the_results": {"notes": ["Within 1.5 eV of the Fermi level the density of states, per eV and atom and averaged over about 0.1 eV, is highest (0.59) at −0.70 eV. Within 1.5 eV of the Fermi level it is lowest (0.37) at −0.15 eV.", "The remaining notes are on the crystal's structure and ground state.", "The crystal's relaxation moved far from the starting structure."]}, "run_times": {"this_property": ["Our DFT code, r²SCAN single point with density of states (11 atoms, 10×10×10 k-mesh, 18×18×18 k-mesh for the density of states): 63 s on 16 vCPUs (AMD EPYC)."]}}